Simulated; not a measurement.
{"material": "Fm-3m Co₂MnGe(100) on I4₁/amd Mg₂NF(001)", "family": "metals on semiconductors and insulators", "design": {"substrate": "Mg2NF", "film": "Co2MnGe", "fit": 1}, "method": "One abrupt interface between two stoichiometric slabs in vacuum, at 0 K, with the film strained to the substrate. Indices are on the axes of each space group's standard setting. Each crystal was relaxed beforehand in r²SCAN+rVV10 in VASP. The learned potential PET-MAD ranked its faces and endings, and with D3 chose the arrangement, and but for magnetic metals and some other magnets set the film's thinning and inner displacements and each slab's far face, which DFT holds as they are. r²SCAN+rVV10 in our DFT code (PAW, 480 eV, dipole correction) relaxed up to 6 Å on each side of the interface, and the same atoms of each slab alone, for up to three pairs of endings. The values are those of the pair with the highest work of separation less the cost of its two cuts, which is the potential's less what the bare slabs gain in DFT. Band edges are those of the unstrained bulk crystals in HSE06, plus any spin–orbit shift from r²SCAN in VASP, lined up by the atoms' potentials in each slab's middle, and followed to the interface along any field there.", "check_against_measurements": {"summary": "The barriers were compared with published measurements on 249 pairs, whatever face was measured and with a pair's two barriers related by its measured gap, and were 0.45 eV off for electrons and 0.53 for holes (root mean square), with the largest misses on wide gaps. Their differences between two substrates under one metal beat predicting none, though for electrons only narrowly without the gaps of over 5 eV, but those between two metals on one substrate didn't: they were 0.44 eV off against 0.38, though 70% of those measured at 0.2 eV or more had the right sign. The works were compared with those of 62 pairs, mostly from liquid drops on ceramics or glass and then raised by 28% (the median by which the solid metals' calculated surface energies exceed their liquids' measured surface tensions), and were 0.76 J/m² too high on average, most of all on nitrides, SiC and diamond, and their differences were worse than predicting none (1.04 against 0.54 J/m²). The dipole is unchecked. Where two metals' barriers were calculated to differ by 0.65 eV or more, the measured difference was typically a third of that, so a ranking of metals is the calculation's, and may not hold in real contacts. The 25 electron barriers that were calculated at 0.6 eV or less, with 1.5 eV or more for holes, were 0.5 eV too low on average. About a fifth of the library was added after this comparison: most of its magnets, ordered alloys and semimetals, every crystal of over 24 atoms, and those with Pr, Nd or a noble gas. Eleven electron barriers with those metals, seven of them Cr's, were then 0.77 eV off, or 0.43 without Cr on BN, which was 2.2 eV too low. Three more were stopped unfinished.", "properties": {"electron barrier": {"bar": "missed, with an error in a change of substrate of 0.63 eV, against a bar of 0.40 and 1.31 for predicting no change", "least_change_taken_as_resolved": "0.65 eV"}, "hole barrier": {"bar": "missed, with an error in a change of substrate of 0.80 eV, against a bar of 0.40 and 1.71 for predicting no change", "least_change_taken_as_resolved": "0.8 eV"}}, "failed": {"a barrier's change between two metals on one substrate": "an error of 0.44 eV, against a bar of 0.40 and 0.38 for predicting no change", "work of separation": "an error in a change of 1.04 J/m², against a bar of 0.45 and 0.54 for predicting no change"}}, "known_limit": "Against measurements of liquid metals on crystals with a gap, this method's works of separation did worse than predicting no change. They are those of ideal, clean faces, and can be many times the measured ones, above all on diamond, SiC and nitrides. Our DFT code often warns that a k-mesh, which is shifted off Γ, lacks the crystal's symmetry. For 107 bulk crystals with that warning, the HSE06 gaps were within 0.1 eV of VASP's. Its effect on the slabs is untested.", "warnings": ["r²SCAN often makes a magnetic metal's moments too large, as it may Co₂MnGe's.", "Nothing tests how far the two crystals would react in time, or whether this interface could be grown. Other faces, endings or oxygen contents can give very different values."], "substrate": {"formula": "Mg2NF", "space_group": "I4_1/amd", "lattice_lengths_A": [4.156, 4.156, 9.986], "face": "(001)", "cells_in_the_ending": 1, "outer_planes_before_relaxing": "Mg, NF at 0.4 Å, Mg at 0.7 Å, Mg at 2.5 Å", "on_the_relaxed_bare_face": "each element's outermost atom lies at a depth of 0.0 Å for Mg, 0.1 Å for F and 0.3 Å for N", "hse06_gap_eV": 3.67, "r2scan_rvv10_gap_without_spin_orbit_coupling_eV": 2.93, "spin_orbit_coupling_included": false, "bare_ionisation_energy_eV": 4.92, "bare_electron_affinity_eV": 1.25}, "film": {"formula": "Co2MnGe", "space_group": "Fm-3m", "lattice_lengths_A": [5.669, 5.669, 5.669], "face": "(100)", "cells_in_the_ending": 1, "outer_planes_before_relaxing": "Co₂, MnGe at 1.4 Å, Co₂ at 2.8 Å", "on_the_relaxed_bare_face": "each element's outermost atom lies at a depth of 0.0 Å for Co, 1.5 Å for Ge and 1.5 Å for Mn", "note": "The lattice lengths are the unstrained crystal's, and the bare levels the strained film's.", "bare_work_function_eV": 4.31}, "fit": "1 cell of Co₂MnGe(100) on 1 of Mg₂NF(001), with [01-1] along [100], in 17.3 Å² and 52 atoms; the film is strained by +3.7% and +3.7% in the plane and −4.0% along its normal", "values": {"electron_barrier_eV": 1.25, "hole_barrier_eV": 2.42, "work_of_separation_J_per_m2": 2.33, "shortest_distance_across_A": 1.92, "interface_dipole_eV": 1.81}, "standard_errors": {}, "definitions": {"electron_barrier_eV": "The substrate's conduction edge less the Fermi level.", "hole_barrier_eV": "The Fermi level less the substrate's valence edge.", "work_of_separation_J_per_m2": "The energy to part the interface into two relaxed slabs, with the film still strained.", "shortest_distance_across_A": "The shortest distance between an atom of the substrate and one of the film.", "interface_dipole_eV": "How far joining raises the film's levels against the substrate's, from where a common vacuum level puts them."}, "search": ["the learned potential PET-MAD, with D3's dispersion, relaxed 32 placings of 2 pairs of endings, and has a work of separation of 2.36 J/m² for this one", "Mg₂NF ends, before relaxing and in one cell of its face, in Mg, NF at 0.4 Å, Mg at 0.7 Å, Mg at 2.5 Å", "Co₂MnGe ends, before relaxing and in one cell of its face, in Co₂, MnGe at 1.4 Å, Co₂ at 2.8 Å", "the potential has no spin, and was given Ni in place of Co and Cr in place of Mn", "in the search, magnetic Co₂MnGe kept its bulk's structure throughout"], "other_endings": ["in the same DFT with Co₂MnGe ending in MnGe, Co₂ at 1.4 Å, MnGe at 2.8 Å, which ranks 0.55 J/m² behind: electron barrier 1.60 eV, hole barrier 2.08 eV, dipole +0.97 eV and work of separation 1.81 J/m², with a bare work function of 3.82 eV for Co₂MnGe and Mn–N nearest across (its joined cell's furthest atom, of F, moved 0.52 Å)"], "bonding": "shortest distance across 1.92 Å (Co–N, the film's atom first); contacts within 1.17 times their covalent radii and 0.7 Å of both atoms' shortest: Co–N 5.8 per nm² at 1.92 Å, Co–Mg 23.2 per nm² at 2.61–2.77 Å, Mn–Mg 5.8 per nm² at 3.05 Å", "magnetism": ["bulk Co₂MnGe is ferromagnetic, with 1.0 µB on Co and 3.2 µB on Mn and 5.0 µB for each formula unit, which came lowest from 10 collinear starts in VASP's r²SCAN before it was relaxed, by 159 meV for each magnetic atom; longer and non-collinear orders weren't tried, and the real crystal's may differ", "in our DFT code's spheres, which differ from VASP's, its magnetic atoms nearest the interface have 1.4 to 1.6 µB on Co, against 1.9 µB on Co at the bare face; inside the slab they have 3.2 µB on Mn and 1.0 µB on Co", "with spins started as in the bulk, the joined cell has 27.8 µB, and its parts 28.9"], "moments_of_the_structures_atoms_bohr_magnetons": [-0.0, -0.0, 0.0, -0.0, 0.0, 0.0, -0.0, -0.0, -0.0, 0.0, 0.0, 0.0, 0.0, 0.0, 0.0, 0.0, 0.0, 0.0, 0.0, 0.0, 0.0, 0.0, 0.0, 0.0, 0.0, 0.01, 0.0, 0.0, 0.0, 0.08, 0.01, -0.01, 3.86, -0.05, 1.27, 1.27, 3.21, -0.05, 1.09, 1.09, 3.19, -0.05, 1.02, 1.04, 3.21, -0.05, 1.04, 1.01, 3.24, -0.05, 1.4, 1.55], "structure": {"cell_A": [[4.156, 0.0, 0.0], [0.0, 4.156, 0.0], [0.0, 0.0, 46.08]], "symbols": "Mg N F Mg Mg N F Mg Mg N F Mg Mg N F Mg Mg N F Mg Mg N F Mg Mg N F Mg Mg N F Mg Mn Ge Co Co Mn Ge Co Co Mn Ge Co Co Mn Ge Co Co Mn Ge Co Co", "substrate_atoms": 32, "positions_from_the_learned_potential_A": [[2.07, 2.08, 7.07], [2.07, 0.0, 7.4], [4.15, 2.08, 7.13], [4.15, 4.15, 7.66], [2.08, 4.16, 9.5], [4.15, 4.16, 9.87], [2.08, 2.08, 9.93], [4.15, 2.08, 10.26], [4.16, 4.16, 12.0], [4.16, 2.08, 12.37], [2.08, 4.16, 12.37], [2.08, 2.08, 12.74], [4.16, 2.08, 14.5], [2.08, 2.08, 14.87], [4.16, 4.16, 14.87], [2.08, 0.0, 15.24], [2.08, 2.08, 17.0], [2.08, 4.16, 17.37], [4.16, 2.08, 17.37], [0.0, 0.0, 17.74], [2.08, 4.16, 19.49], [4.16, 4.16, 19.86], [2.08, 2.08, 19.86], [0.0, 2.08, 20.23], [4.16, 0.0, 22.01], [0.0, 2.08, 22.32], [2.08, 0.0, 22.42], [2.08, 2.08, 22.63], [0.0, 2.08, 24.47], [2.08, 2.08, 24.76], [0.01, 4.16, 24.37], [2.07, 0.0, 25.02], [2.07, 0.01, 39.01], [4.15, 2.08, 39.01], [4.15, 0.01, 37.65], [2.07, 2.08, 37.65], [4.15, 2.08, 36.29], [2.07, 0.01, 36.29], [2.07, 2.08, 34.93], [4.15, 0.01, 34.93], [2.07, 0.01, 33.57], [4.15, 2.08, 33.57], [4.15, 0.01, 32.21], [2.07, 2.08, 32.21], [4.15, 2.08, 30.85], [2.07, 0.01, 30.85], [2.07, 2.08, 29.49], [4.15, 0.01, 29.49], [2.07, 0.01, 28.13], [4.15, 2.08, 28.13], [4.15, 0.01, 26.77], [2.07, 2.08, 26.77]], "relaxed_positions_A": [[2.07, 2.08, 7.07], [2.07, 0.0, 7.4], [4.15, 2.08, 7.13], [4.15, 4.15, 7.66], [2.08, 4.16, 9.5], [4.15, 4.16, 9.87], [2.08, 2.08, 9.93], [4.15, 2.08, 10.26], [4.16, 4.16, 12.0], [4.16, 2.08, 12.37], [2.08, 4.16, 12.37], [2.08, 2.08, 12.74], [4.16, 2.08, 14.5], [2.08, 2.08, 14.87], [4.16, 4.16, 14.87], [2.08, 0.0, 15.24], [2.08, 2.08, 17.0], [2.08, 4.16, 17.37], [4.16, 2.08, 17.37], [0.0, 0.0, 17.74], [2.08, 4.16, 19.49], [4.16, 4.16, 19.86], [2.08, 2.08, 19.86], [0.0, 2.08, 20.23], [4.16, 0.0, 22.03], [-0.0, 2.08, 22.34], [2.08, 0.0, 22.4], [2.08, 2.08, 22.65], [-0.0, 2.08, 24.5], [2.08, 2.08, 24.77], [-0.0, 4.16, 24.48], [2.08, 0.0, 25.11], [2.07, 0.0, 39.08], [4.15, 2.08, 39.08], [4.15, 0.0, 37.72], [2.07, 2.08, 37.72], [4.15, 2.08, 36.36], [2.07, 0.0, 36.36], [2.07, 2.08, 35.0], [4.15, 0.0, 35.0], [2.07, 0.0, 33.64], [4.15, 2.08, 33.64], [4.15, 0.0, 32.28], [2.07, 2.08, 32.28], [4.15, 2.08, 30.91], [2.07, 0.0, 30.91], [2.08, 2.08, 29.54], [4.15, 0.0, 29.56], [2.07, 0.0, 28.16], [4.15, 2.08, 28.19], [4.15, 0.0, 26.94], [2.08, 2.08, 26.69]], "largest_force_eV_per_A": 0.072}, "run_times": ["structure search with the learned potential PET-MAD and D3 (52 atoms): 82 s on 16 vCPUs (Intel Xeon).", "r²SCAN+rVV10 potentials and edges of a bulk crystal in our DFT code (8 atoms): 4 s on 16 vCPUs (AMD EPYC).", "HSE06 band edges of a bulk crystal in our DFT code (8 atoms): 4 s on 16 vCPUs (AMD EPYC).", "r²SCAN+rVV10 relaxation of a slab in our DFT code, 5 runs (20 to 52 atoms): 16 to 272 s each on 16 vCPUs (AMD EPYC).", "r²SCAN+rVV10 single point of a slab in our DFT code, 5 runs (20 to 52 atoms): 16 to 678 s each on 16 vCPUs (AMD EPYC, Intel Xeon)."]}